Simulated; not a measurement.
{"formula": "La3Cu4P4F2", "space_group": "I4/mmm", "property": "Bader charges", "method": {"name": "r²SCAN, with Bader's analysis of the density", "program": "our DFT code", "known_error": "In our tests on over 100 crystals, our DFT code's and VASP's mean charges of an element differed by 0.01 e in the median, and by about 0.3 e at most, in perchlorates, where our DFT code's match a calculation with all the electrons."}, "notes": ["Sites are numbered by element in the order of the structure's list, and are given only where an element's atoms differ by 0.05 e or more.", "A Bader charge is not an oxidation state: in a salt it's usually smaller, and in an alloy it also counts how the atoms share the space.", "Our own script averages the atoms' charges, and gives any maximum of the density on a bond between two like atoms of a non-metal or metalloid to those atoms.", "Electrons between the atoms, as in an electride, count as an atom's unless the density has a maximum there."], "values": {"mean_charges_e": {"La": 1.81, "Cu": 0.2, "P": -1.14, "F": -0.83}, "charges_of_unlike_sites_e": {"La1": 1.66, "La2": 1.88, "P1": -1.21, "P2": -1.07}, "mean_basin_volumes_Å3": {"La": 19.8, "Cu": 12.2, "P": 21.1, "F": 12.5}}, "structure": {"cell": {"a": 3.919, "c": 28.331}, "sites": [["La", "2a", 0, 0, 0], ["La", "4e", 0, 0, 0.3084], ["Cu", "8g", 0, 0.5, 0.0989], ["P", "4e", 0, 0, 0.1481], ["P", "4e", 0, 0, 0.4465], ["F", "4d", 0, 0.5, 0.25]], "relaxed_in": "r²SCAN", "starting_structure": "a guess, made by putting other elements into another crystal's structure, and relaxing or resizing it with learned potentials"}, "ground_state": {"method": "r²SCAN", "program": "our DFT code", "energy_above_hull_meV_per_atom": 5, "magnetic_order": "none"}, "run_times": {"this_property": ["Our DFT code, r²SCAN single point with Bader charges (13 atoms, 400 k-points): 36 s on 4 vCPUs (AMD EPYC)."]}}